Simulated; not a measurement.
{"formula": "Mo2N", "space_group": "P6_3/mmc", "property": "phonon spectrum", "method": {"name": "harmonic phonons by finite displacements in r²SCAN", "program": "The DFT code for the forces and phonopy 4.13 for the interpolation, with our own scripts for the force constants and sums", "known_error": "In our tests on crystals that r²SCAN makes metals without moments, the entropy at 298 K was typically 2% from the measured one and at worst 13% too low (13 crystals), the highest optical frequency at Γ, without any longitudinal shift, typically 4% and at worst 14% (14), and the zone's boundary wasn't tested."}, "notes": ["The force constants are from frozen waves at 8 distinct wavevectors, on a superlattice that is at least 11 Å across. The softest waves were calculated again with more k-points.", "The electrons are smeared by 0.15 eV, which weakens any anomaly that comes from the Fermi surface.", "The sums over the modes are given whether or not the crystal survives to each temperature, and leave out anharmonicity, thermal expansion and the electrons' part.", "The k-points can move a metal's low modes far: in our tests a denser mesh raised one by half in one metal, and made a large imaginary one real in another.", "An instability that the Fermi surface causes between the calculated wavevectors could be missed, as could a weak one to a uniform strain.", "The Debye temperature is that of a Debye spectrum with the same mean frequency, and can lie far from the usual one, which rests on the sound waves."], "caution": "Some of these results are doubtful; see the notes after them.", "values": {"has_imaginary_modes": null, "highest_frequency_cm-1": 590, "optical_frequencies_at_gamma_cm-1": [11, 11, 137, 137, 144, 144, 180, 254, 317, 458, 458, 489, 489, 492, 564], "frequencies_at_zone_boundary_cm-1": {"A": [38, 38, 38, 38, 120, 120, 136, 136, 136, 136, 287, 287, 473, 473, 473, 473, 539, 539], "M": [163, 183, 186, 188, 193, 202, 213, 241, 249, 255, 282, 287, 475, 480, 496, 515, 585, 589], "L": [175, 175, 186, 186, 199, 199, 226, 226, 258, 258, 286, 286, 475, 475, 505, 505, 589, 589]}, "dispersion_cm-1": {"(ζ, 0, 0)": {"ζ = 0": [0, 0, 0, 11, 11, 137, 137, 144, 144, 180, 254, 317, 458, 458, 489, 489, 492, 564], "ζ = 1/8*": [43, 53, 75, 109, 122, 132, 138, 153, 166, 210, 250, 299, 465, 481, 488, 490, 509, 545], "ζ = 1/4": [102, 123, 136, 149, 156, 168, 199, 204, 207, 240, 248, 264, 467, 478, 496, 507, 540, 550], "ζ = 3/8*": [147, 167, 179, 181, 181, 187, 215, 238, 242, 251, 260, 277, 468, 485, 491, 508, 575, 580], "ζ = 1/2": [163, 183, 186, 188, 193, 202, 213, 241, 249, 255, 282, 287, 475, 480, 496, 515, 585, 589]}, "(ζ, ζ, 0)": {"ζ = 0": [0, 0, 0, 11, 11, 137, 137, 144, 144, 180, 254, 317, 458, 458, 489, 489, 492, 564], "ζ = 1/6*": [132, 146, 147, 160, 172, 178, 208, 213, 220, 244, 254, 255, 465, 489, 497, 510, 539, 549], "ζ = 1/4": [170, 183, 188, 206, 211, 214, 215, 234, 245, 251, 256, 275, 447, 453, 526, 533, 548, 558], "ζ = 1/3*": [185, 185, 208, 218, 221, 221, 228, 233, 250, 250, 270, 270, 434, 434, 538, 541, 547, 547], "ζ = 1/2": [163, 183, 186, 188, 193, 202, 213, 241, 249, 255, 282, 287, 475, 480, 496, 515, 585, 589]}, "(0, 0, ζ)": {"ζ = 0": [0, 0, 0, 11, 11, 137, 137, 144, 144, 180, 254, 317, 458, 458, 489, 489, 492, 564], "ζ = 1/8*": [14, 14, 18, 18, 32, 137, 137, 143, 143, 176, 257, 315, 459, 459, 488, 488, 496, 563], "ζ = 1/4*": [26, 26, 28, 28, 63, 136, 136, 141, 141, 164, 264, 309, 462, 462, 484, 484, 508, 559], "ζ = 3/8*": [35, 35, 36, 36, 92, 136, 136, 138, 138, 144, 275, 299, 467, 467, 479, 479, 524, 551], "ζ = 1/2": [38, 38, 38, 38, 120, 120, 136, 136, 136, 136, 287, 287, 473, 473, 473, 473, 539, 539]}}, "density_of_states": {"bin_width_cm-1": 40, "percent_of_modes": [0, 1, 3, 8, 19, 16, 17, 2, 0, 0, 0, 9, 11, 8, 5]}, "mean_frequency_cm-1": 304, "mean_frequency_by_element_cm-1": {"Mo": 207, "N": 499}, "debye_temperature_of_the_mean_frequency_K": 583, "widest_gap_cm-1": 117, "branch_groups": [{"branches": 12, "range_cm-1": [0, 317], "kinetic_energy_percent": {"Mo": 98}}, {"branches": 6, "range_cm-1": [434, 590], "kinetic_energy_percent": {"N": 96}}], "zero_point_energy_meV_per_atom": 56.6, "vibrational_free_energy_meV_per_atom": {"50 K": 56, "100 K": 55, "200 K": 45, "298 K": 27, "600 K": -66, "1000 K": -246}, "vibrational_entropy_J_per_K_mol_atoms": {"50 K": 0.9, "100 K": 4.7, "200 K": 13.8, "298 K": 21.3, "600 K": 36.9, "1000 K": 49.2}, "isochoric_heat_capacity_J_per_K_mol_atoms": {"50 K": 2.5, "100 K": 9.1, "200 K": 16.9, "298 K": 20.5, "600 K": 23.6, "1000 K": 24.5}, "isochoric_specific_heat_at_298_K_J_per_g_K": 0.298, "mean_on_site_force_constant_N_per_m": {"Mo": 266, "N": 210}, "rms_displacement_along_one_axis_at_298_K_Å": null, "rms_displacement_along_one_axis_at_0_K_Å": null, "rms_displacement_by_axis_at_298_K_Å": null}, "measured": ["Measured on Mo2N (phase not stated): heat capacity 60.3 J/(mol K) (294 K, approximate).", "Measured on Mo2N (Fe4N type, Pm-3m): heat capacity 20.1 J/(K·mol of atoms).", "Measured on Mo2N (phase not stated): heat capacity 60.3 J/(mol K), or 20.1 J/(K·mol of atoms) (294 K, approximate value)."], "structure": {"cell": {"a": 2.856, "c": 10.208}, "sites": [["Mo", "4f", "1/3", "2/3", 0.6128], ["N", "2c", "1/3", "2/3", 0.25]], "relaxed_in": "r²SCAN", "starting_structure": "a guess, made by putting other elements into another crystal's structure, and relaxing or resizing it with learned potentials"}, "ground_state": {"method": "r²SCAN", "program": "dft", "energy_above_hull_meV_per_atom": 19, "magnetic_order": "none"}, "notes_on_the_results": {"notes": ["No mode is imaginary at the wavevectors that were calculated. Between them the interpolation dips to 10i cm⁻¹ in a few modes, which is probably its own error.", "The mode of 11 cm⁻¹ at Γ is within the calculation's noise of zero, and so might be imaginary.", "The zone's boundary is listed only where a wave doubles the cell. The softest mode there has 93% of its kinetic energy on Mo, and moves the atoms mostly perpendicular to c.", "The displacements are unsettled and may be far off, and the sums at 50 to 200 K are less sure than the rest, since they rest on the longest waves, which the interpolation makes too soft.", "The dispersion's lines are in the reciprocal axes of the conventional cell, and run from Γ up to the wave that doubles the primitive cell. A point with * is interpolated, which is least sure for the lowest branches, and can make a real mode imaginary. Here the interpolation may well make the lowest modes too soft."]}, "run_times": {"this_property": ["r²SCAN single point, 2 runs (6 atoms): 12 s (2,400 k-points) and 24 s (6,144 k-points) on 4 vCPUs (AMD EPYC).", "r²SCAN single point, 28 runs: from 23 s (6 atoms, 2,400 k-points) to 3.1 min (24 atoms, 600 k-points) on 16 vCPUs (AMD EPYC), summing to 35 min.", "phonopy, phonon spectrum and thermal properties from given force constants (6 atoms): 3 s on 4 vCPUs (Intel Xeon).", "phonopy, phonon density of states from given force constants (6 atoms): 2 s on 4 vCPUs (Intel Xeon).", "phonopy, phonon dispersion from given force constants (6 atoms): 2 s on 4 vCPUs (Intel Xeon).", "Together these used 9.4 vCPU-hours."]}}